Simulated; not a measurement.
{"formula": "Lu2Ir2O7", "space_group": "Fd-3m", "property": "a calculation that gave no result", "of": {"calculation": "magnetocrystalline anisotropy", "settings": {"functional": "r2SCAN", "self-consistent": false}}, "method": {"name": "magnetocrystalline anisotropy, for the crystal as relaxed in r²SCAN", "program": "dft"}, "notes": ["The remaining notes are on the crystal's structure and ground state.", "Without a U, r²SCAN can turn an insulating oxide or halide with moments into a metal.", "The magnetic orders were compared without spin–orbit coupling, which is strong on Ir, and can change which is lowest.", "r²SCAN can give a metal moments that are too large, or that the real one lacks, and can choose the wrong order."], "caution": "The crystal's structure or ground state is in some doubt; see the notes after the results.", "structure": {"origin_choice": 2, "cell": {"a": 10.066}, "sites": [["Lu", "16c", 0, 0, 0], ["Ir", "16d", 0.5, 0.5, 0.5], ["O", "8a", 0.125, 0.125, 0.125], ["O", "48f", 0.4102, 0.125, 0.125]], "relaxed_in": "r²SCAN", "starting_structure": "a guess, made by putting other elements into another crystal's structure, and relaxing or resizing it with learned potentials"}, "ground_state": {"method": "r²SCAN", "program": "dft", "energy_above_hull_meV_per_atom": 2, "magnetic_order": "ferromagnetic", "kind_of_order_is_decided_in_this_method": false}, "notes_on_the_results": {"notes": ["No orbital moments are given, since the spins' response to spin–orbit coupling could not be solved. By its cubic symmetry the crystal has no anisotropy of second order.", "The remaining notes are on the crystal's structure and ground state.", "The magnetic order is undecided, since the lowest states are too close to rank with confidence.", "The Ir ions lie on a symmetry axis and, by a rough count from the net moment, may have their d level partly filled, and no run started from a Jahn–Teller distortion that alternates from ion to ion. So r²SCAN could have missed a gap that needs such a distortion, or an order of the orbitals or charges.", "Spin–orbit coupling takes the ground state's density of states at the Fermi level from 0.24 to 0.35 per eV per atom.", "Spin–orbit coupling takes the ground state's largest spin moment from 0.49 to 0.34 μB."]}, "run_times": {"this_calculation": ["r²SCAN single point with force-theorem magnetic anisotropy, stopped by an error (22 atoms, 6×6×6 k-mesh, spin-polarised): 48 s on 16 vCPUs (AMD EPYC)."]}}